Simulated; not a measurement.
{"formula": "Y2Au3Ga5", "space_group": "P-4m2", "property": "Bader charges", "method": {"name": "r²SCAN, with Bader's analysis of the density", "program": "our DFT code", "known_error": "In our tests on over 100 crystals, our DFT code's and VASP's mean charges of an element differed by 0.01 e in the median, and by about 0.3 e at most, in perchlorates, where our DFT code's match a calculation with all the electrons."}, "notes": ["Sites are numbered by element in the order of the structure's list, and are given only where an element's atoms differ by 0.05 e or more.", "A Bader charge is not an oxidation state: in a salt it's usually smaller, and in an alloy it also counts how the atoms share the space.", "Our own script averages the atoms' charges, and gives any maximum of the density on a bond between two like atoms of a non-metal or metalloid to those atoms.", "Electrons between the atoms, as in an electride, count as an atom's unless the density has a maximum there.", "The values leave out spin–orbit coupling."], "structure": {"cell": {"a": 4.175, "c": 11.063}, "sites": [["Y", "2g", 0, 0.5, 0.2443], ["Au", "1a", 0, 0, 0], ["Au", "2g", 0, 0.5, 0.6393], ["Ga", "1b", 0.5, 0.5, 0], ["Ga", "1c", 0.5, 0.5, 0.5], ["Ga", "1d", 0, 0, 0.5], ["Ga", "2g", 0, 0.5, 0.8612]], "relaxed_in": "r²SCAN", "starting_structure": "a guess, made by putting other elements into another crystal's structure, and relaxing or resizing it with learned potentials"}, "values": {"mean_charges_e": {"Y": 1.78, "Au": -1.39, "Ga": 0.12}, "charges_of_unlike_sites_e": {"Au1": -1.15, "Au2": -1.5, "Ga1": -0.06, "Ga2": 0.39, "Ga3": 0.39, "Ga4": -0.06}, "mean_basin_volumes_Å3": {"Y": 16.5, "Au": 25.8, "Ga": 16.4}}, "ground_state": {"method": "r²SCAN", "program": "our DFT code", "energy_above_hull_meV_per_atom": 0, "magnetic_order": "none"}, "run_times": {"this_property": ["Our DFT code, r²SCAN single point with Bader charges (10 atoms, 432 k-points): 51 s on 4 vCPUs (Intel Xeon)."]}}